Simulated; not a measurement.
{"property": "ideal tensile strength", "host": "Mo2C", "host_structure": "ζ-Fe2N-type", "load": "tension along [1 0 0]", "series": ["Ideal strengths of ζ-Fe2N-type Mo2C", "The ideal strength of ζ-Fe2N-type crystals in tension along [1 0 0]"], "definition": "The crystal is stretched along [1 0 0], which is z, with its atoms and the other five stresses relaxed. The x axis is along [0 1 0]. The ideal strength is the first peak of the true stress against the engineering strain, along a path that keeps the cell's periodicity and the symmetry that the load leaves. It is an upper bound for a crystal with no defects, and real ones usually fail far below it.", "method": "r²SCAN, PBEsol and RPBE each relaxed the crystal and followed its own path, in VASP 6.6.1 (a patched build), in a cell of 12 atoms with 648 k-points and Methfessel–Paxton smearing of 0.2 eV. All values are from plane waves to 600 eV and the PAW datasets Mo_sv_GW and C_GW_new. Stresses were corrected for the basis's Pulay stress. An optimiser of ours relaxed whatever the load's symmetry leaves free, until what was left should change the stress by about 1% or 0.02 GPa, though a point, even the peak, can be some 6% high where the crystal is about to give way. The highest point was then nudged, within that symmetry, and relaxed again more tightly. A fall of under 2% or 0.12 GPa isn't counted as a peak. The peak is the highest calculated point, so its strain can be off by half a step, and its stress can be about 2% low. The runs had no spin, and at the highest stress a start from parallel moments found no lower state. r²SCAN's path was tested near its highest stress, and further back if it was unstable there. The test took the phonons by finite displacements (Phonopy), at the 2 wavevectors of a supercell of 24 atoms with 125 k-points, and long waves in every direction from the elastic constants under that stress. It misses instabilities at other wavevectors, and any that has healed by that strain. Wavevectors are in the conventional cell's reciprocal vectors. There is no spin–orbit coupling, zero-point motion or temperature.", "known_errors": "On the cases calculated so far, the main method missed its check against published measurements, most of them taken from abstracts or at second hand: the limit in tension should be at least the strength of the best whiskers, nanowires and sheets, and was 2.4 times that at the median of 31 axes. But it was over 10% below in 5, mostly fcc metals along [1 1 0], whose measurements are themselves doubtful. Over all, the order was right in 84% of the pairs whose measurements differ by over 30%. In a sample of cases, a finer k-mesh with less smearing moved most peaks by under 1%, but several metals' by up to 7%. Where a curve pauses, the mesh can also decide whether that pause counts as the first peak, and so change the value severalfold. Single points in a second code, our DFT code, on the same structures gave most peak stresses within 2%, and all over 1 GPa within 6%. A metal's first slope is less certain than its peak. ", "peak_stress_GPa": {"r2SCAN": 23.7, "PBEsol": 26.6, "RPBE": 22.3}, "agreement": "The methods span 4.3 GPa, or 18% of their mean size.", "strain_at_the_peak_percent": {"r2SCAN": 13.8, "PBEsol": 15.0, "RPBE": 14.0}, "how_the_path_ends": {"r2SCAN, PBEsol and RPBE": "The stress passes through a smooth peak."}, "earlier_instability": "In r²SCAN no tested phonon or long wave is clearly unstable at a strain of 12.5%, where the stress is 98% of its highest.", "peak_stress_over_modulus_under_this_load_r2SCAN": 0.072, "unstrained_crystal": {"space_group": "Pbcn (60)", "conventional_cell_to_which_the_indices_refer": {"r2SCAN": {"a_ang": 4.722, "b_ang": 6.053, "c_ang": 5.211}, "PBEsol": {"a_ang": 4.707, "b_ang": 6.009, "c_ang": 5.179}, "RPBE": {"a_ang": 4.763, "b_ang": 6.086, "c_ang": 5.245}}, "modulus_under_this_load_from_the_elastic_constants_r2SCAN_GPa": 331, "the_same_from_a_parabola_through_the_path's_first_three_points_r2SCAN_GPa": 336, "structure_r2SCAN": {"cell_ang": [[0.0, 0.0, 4.722], [6.053, 0.0, 0.0], [0.0, 5.211, 0.0]], "atoms_ang": ["Mo 0.738 0.414 1.158", "Mo 2.289 3.020 1.204", "Mo 0.738 2.192 3.565", "Mo 2.289 4.797 3.519", "Mo 5.315 4.797 3.565", "Mo 3.764 2.192 3.519", "Mo 5.315 3.020 1.158", "Mo 3.764 0.414 1.204", "C 2.286 1.303 0.000", "C 0.741 3.908 2.361", "C 3.767 3.908 0.000", "C 5.312 1.303 2.361"]}}, "path_r2SCAN": {"columns": ["strain_percent", "stress_GPa", "energy_meV_per_atom", "volume_change_percent", "strain_along_x_percent", "strain_along_y_percent", "the_Mo–C_bond_that_stretches_most_ang"], "rows": ["0.0 | 0.0 | 0.0 | 0.0 | 0.0 | 0.0 | 2.104", "1.0 | 3.21 | 1.3 | 0.3 | -0.3 | -0.3 | 2.106", "2.5 | 7.47 | 7.4 | 0.8 | -0.8 | -0.9 | 2.111", "5.0 | 13.2 | 27.2 | 1.6 | -1.5 | -1.8 | 2.119", "7.5 | 17.8 | 56.1 | 2.3 | -2.3 | -2.6 | 2.128", "10.0 | 21.1 | 91.6 | 3.2 | -3.0 | -3.3 | 2.138", "12.5 | 23.3 | 131.6 | 4.2 | -3.7 | -3.8 | 2.15", "13.8 | 23.7 | 152.6 | 4.8 | -4.3 | -3.7 | 2.156", "15.0 | 23.4 | 173.6 | 5.5 | -5.1 | -3.3 | 2.163", "15.3 | 21.5 | 178.5 | 6.0 | -5.7 | -2.5 | 2.166", "15.6 | 20.3 | 183.1 | 6.3 | -6.2 | -2.0 | 2.168", "16.2 | 20.4 | 192.3 | 6.5 | -6.6 | -1.9 | 2.171", "17.5 | 20.7 | 210.4 | 7.0 | -7.3 | -1.8 | 2.177"]}, "tests_of_stability_r2SCAN": {"columns": ["strain_percent", "lowest_phonon", "stiffness_of_the_softest_long_wave_GPa"], "rows": ["12.5 | 2.39 THz at Γ | 32.3"]}, "path_PBEsol_strain_percent_and_stress_GPa": "0.0 0.01; 1.0 3.23; 2.5 7.54; 5.0 13.7; 7.5 18.6; 10.0 22.4; 12.5 25.5; 15.0 26.6; 16.2 26.4; 17.5 23.7", "path_RPBE_strain_percent_and_stress_GPa": "0.0 -0.01; 1.0 2.94; 2.5 6.94; 5.0 12.5; 7.5 16.8; 10.0 19.9; 12.5 22.0; 14.0 22.3; 15.0 22.2; 15.3 21.2; 15.6 20.6; 16.2 20.3; 17.5 20.4", "at_the_highest_stress_r2SCAN": {"space_group": "Pbcn (60)", "stresses_xx_yy_zz_yz_xz_xy_GPa_tension_positive": [0.01, 0.0, 23.7, 0.0, 0.0, 0.0], "bonds_in_the_cell_with_their_lengths_unstrained_and_here_ang": ["8 Mo–C: 2.10 to 2.16", "8 Mo–C: 2.10 to 2.11", "8 Mo–C: 2.13 to 2.12"], "structure": {"cell_ang": [[0.0, 0.0, 5.372], [5.793, 0.0, 0.0], [0.0, 5.018, 0.0]], "atoms_ang": ["Mo 0.762 0.441 1.426", "Mo 2.134 2.950 1.260", "Mo 0.762 2.068 3.946", "Mo 2.134 4.577 4.112", "Mo 5.031 4.577 3.946", "Mo 3.658 2.068 4.112", "Mo 5.031 2.950 1.426", "Mo 3.658 0.441 1.260", "C 2.109 1.254 0.000", "C 0.787 3.763 2.686", "C 3.683 3.763 0.000", "C 5.006 1.254 2.686"]}}, "run_times": ["r²SCAN relaxation of the crystal, in VASP (12 atoms): 1,795 s on 32 vCPUs (AMD EPYC).", "r²SCAN relaxations along the path, in VASP, 5 runs (12 atoms): 698 to 1,666 s each on 32 vCPUs (AMD EPYC, Intel Xeon).", "r²SCAN single point at the peak, and a trial of moments, in VASP (12 atoms): 716 s on 32 vCPUs (AMD EPYC).", "r²SCAN phonons and stiffness of the unstrained crystal, in VASP (24 atoms): 9,174 s on 32 vCPUs (AMD EPYC).", "r²SCAN phonons and stiffness of the strained crystal, in VASP (24 atoms): 8,508 s on 32 vCPUs (AMD EPYC).", "PBEsol relaxation of the crystal, in VASP (12 atoms): 360 s on 32 vCPUs (AMD EPYC).", "PBEsol relaxations along the path, in VASP, 2 runs (12 atoms): 1,304 to 1,356 s each on 32 vCPUs (AMD EPYC).", "RPBE relaxation of the crystal, in VASP (12 atoms): 312 s on 32 vCPUs (AMD EPYC).", "RPBE relaxations along the path, in VASP, 3 runs (12 atoms): 323 to 1,255 s each on 32 vCPUs (AMD EPYC, Intel Xeon)."]}